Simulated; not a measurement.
{"formula": "CrCmS3", "space_group": "Pnma", "property": "effective masses", "method": {"name": "r²SCAN without spin–orbit coupling or phonons, as the bare bands' conductivity masses, averaged over each edge's carriers at 300 K", "program": "The DFT code and BoltzTraP2 26.3.1", "known_error": "We have no test on magnets or on f bands, whose masses depend strongly on the functional."}, "notes": ["A carrier's mass is the harmonic mean over directions.", "The distance to the next band is the least at one k-point, among the states within 0.1 eV of the edge.", "The moments are held in their order, which a real crystal may have lost at 300 K. Another order, even of nearly the same energy, can halve or double a heavy mass.", "In reality an actinide's 5f bands are much changed by spin–orbit coupling and by correlation, which are left out, so the figures for any edge that is made of them are only a rough guide.", "The remaining notes are on the crystal's structure and ground state.", "Nearly all the compounds of Cm from which the hull is built are copies of like elements' compounds, so a missing competing phase is likelier than usual.", "r²SCAN can choose the wrong magnetic order, or give one to a crystal that really has none."], "caution": "The crystal's structure or ground state is in some doubt; see the notes after the results.", "values": {"electron_mass_mₑ": 0.56, "electron_masses_by_direction_mₑ": {"along b": 0.38, "along a": 0.61, "along c": 0.93}, "electron_density_of_states_mass_mₑ": 0.56, "effective_density_of_conduction_states_at_300_K_per_cm3": 1e+19, "conduction_bottom_at": "Γ", "distance_to_the_next_conduction_band_of_its_spin_eV": 0.32, "hole_mass_mₑ": 0.56, "hole_masses_by_direction_mₑ": {"along b": 0.36, "along a": 0.46, "along c": 2.6}, "hole_density_of_states_mass_mₑ": 0.7, "effective_density_of_valence_states_at_300_K_per_cm3": 1.5e+19, "valence_top_at": "Γ", "distance_to_the_next_valence_band_of_its_spin_eV": 0.0}, "structure": {"cell": {"a": 7.694, "b": 3.743, "c": 13.008}, "sites": [["Cr", "4c", 0.1555, 0.25, 0.0514], ["Cm", "4c", 0.408, 0.25, 0.8285], ["S", "4c", 0.0164, 0.25, 0.889], ["S", "4c", 0.1614, 0.25, 0.494], ["S", "4c", 0.3074, 0.25, 0.2106]], "relaxed_in": "r²SCAN", "starting_structure": "a guess, made by putting other elements into another crystal's structure, with its cell estimated from like compounds, by learned potentials and a fit to DFT's volumes"}, "ground_state": {"method": "r²SCAN", "program": "dft", "energy_above_hull_meV_per_atom": 0, "magnetic_order": "antiferromagnetic"}, "notes_on_the_results": {"notes": ["The remaining notes are on the crystal's structure and ground state.", "Without a U, the gap in r²SCAN of a compound with moments on an open d shell can be several times too narrow."]}, "run_times": {"this_property": ["r²SCAN single point with band energies, 6 runs (20 atoms, 120 k-points, spin-polarised): from 2.1 min (bands at 81 k-points) to 6.0 min (bands at 320 k-points) on 16 vCPUs, summing to 22 min.", "BoltzTraP2, band interpolation and Boltzmann transport (20 atoms, 8 bands, 334 irreducible k-points): 8 s on 4 vCPUs (Intel Xeon).", "Together these used 5.9 vCPU-hours."]}}